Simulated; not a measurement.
{"material": "Pmmn Cu₃Sn(001) on I4/mmm Sr₂TiO₄(110)", "family": "metals on semiconductors and insulators", "design": {"substrate": "Sr2TiO4", "film": "Cu3Sn", "fit": 1}, "method": "One abrupt interface between two stoichiometric slabs in vacuum, at 0 K, with the film strained to the substrate. Indices are on the axes of each space group's standard setting. Each crystal was relaxed beforehand in r²SCAN+rVV10 in VASP. The learned potential PET-MAD ranked its faces and endings, and with D3 chose the arrangement, and but for magnetic metals and some other magnets set the film's thinning and inner displacements and each slab's far face, which DFT holds as they are. r²SCAN+rVV10 in our DFT code (PAW, 480 eV, dipole correction) relaxed up to 6 Å on each side of the interface, and the same atoms of each slab alone, for up to three pairs of endings. The values are those of the pair with the highest work of separation less the cost of its two cuts, which is the potential's less what the bare slabs gain in DFT. Band edges are those of the unstrained bulk crystals in HSE06, plus any spin–orbit shift from r²SCAN in VASP, lined up by the atoms' potentials in each slab's middle, and followed to the interface along any field there.", "check_against_measurements": {"summary": "The barriers were compared with published measurements on 249 pairs, whatever face was measured and with a pair's two barriers related by its measured gap, and were 0.45 eV off for electrons and 0.53 for holes (root mean square), with the largest misses on wide gaps. Their differences between two substrates under one metal beat predicting none, though for electrons only narrowly without the gaps of over 5 eV, but those between two metals on one substrate didn't: they were 0.44 eV off against 0.38, though 70% of those measured at 0.2 eV or more had the right sign. The works were compared with those of 62 pairs, mostly from liquid drops on ceramics or glass and then raised by 28% (the median by which the solid metals' calculated surface energies exceed their liquids' measured surface tensions), and were 0.76 J/m² too high on average, most of all on nitrides, SiC and diamond, and their differences were worse than predicting none (1.04 against 0.54 J/m²). The dipole is unchecked. Where two metals' barriers were calculated to differ by 0.65 eV or more, the measured difference was typically a third of that, so a ranking of metals is the calculation's, and may not hold in real contacts. The 25 electron barriers that were calculated at 0.6 eV or less, with 1.5 eV or more for holes, were 0.5 eV too low on average. About a fifth of the library was added after this comparison: most of its magnets, ordered alloys and semimetals, every crystal of over 24 atoms, and those with Pr, Nd or a noble gas. Eleven electron barriers with those metals, seven of them Cr's, were then 0.77 eV off, or 0.43 without Cr on BN, which was 2.2 eV too low. Three more were stopped unfinished.", "properties": {"electron barrier": {"bar": "missed, with an error in a change of substrate of 0.63 eV, against a bar of 0.40 and 1.31 for predicting no change", "least_change_taken_as_resolved": "0.65 eV"}, "hole barrier": {"bar": "missed, with an error in a change of substrate of 0.80 eV, against a bar of 0.40 and 1.71 for predicting no change", "least_change_taken_as_resolved": "0.8 eV"}}, "failed": {"a barrier's change between two metals on one substrate": "an error of 0.44 eV, against a bar of 0.40 and 0.38 for predicting no change", "work of separation": "an error in a change of 1.04 J/m², against a bar of 0.45 and 0.54 for predicting no change"}}, "known_limit": "Against measurements of liquid metals on crystals with a gap, this method's works of separation did worse than predicting no change. They are those of ideal, clean faces, and can be many times the measured ones, above all on diamond, SiC and nitrides. Our DFT code often warns that a k-mesh, which is shifted off Γ, lacks the crystal's symmetry. For 107 bulk crystals with that warning, the HSE06 gaps were within 0.1 eV of VASP's. Its effect on the slabs is untested.", "warnings": ["Nothing tests how far the two crystals would react in time, or whether this interface could be grown. Other faces, endings or oxygen contents can give very different values."], "caution": "Some of these results are doubtful; see the notes after them.", "substrate": {"formula": "Sr2TiO4", "space_group": "I4/mmm", "lattice_lengths_A": [3.881, 3.881, 12.579], "face": "(110)", "cells_in_the_ending": 1, "outer_planes_before_relaxing": "O, Sr₂TiO₂ at 1.4 Å, O₂ at 2.7 Å (the cut goes through a plane of O₂, and leaves it partly filled, with O)", "on_the_relaxed_bare_face": "each element's outermost atom lies at a depth of 0.0 Å for O, 1.1 Å for Ti and 1.1 Å for Sr", "hse06_gap_eV": 3.53, "r2scan_rvv10_gap_without_spin_orbit_coupling_eV": 2.43, "spin_orbit_coupling_included": true, "bare_ionisation_energy_eV": 6.52, "bare_electron_affinity_eV": 2.99}, "film": {"formula": "Cu3Sn", "space_group": "Pmmn", "lattice_lengths_A": [4.282, 5.459, 4.757], "face": "(001)", "cells_in_the_ending": 1, "outer_planes_before_relaxing": "CuSn, Cu₂ at 0.9 Å, Cu₂ at 2.4 Å", "on_the_relaxed_bare_face": "each element's outermost atom lies at a depth of 0.0 Å for Sn and 0.5 Å for Cu", "note": "The lattice lengths are the unstrained crystal's, and the bare levels the strained film's.", "bare_work_function_eV": 4.65}, "fit": "3 cells of Cu₃Sn(001) on 2 of Sr₂TiO₄(110), with [010] along [1-10], in 69.0 Å² and 170 atoms; the film is strained by +0.5% and −2.1% in the plane and +1.1% along its normal", "values": {"electron_barrier_eV": 0.64, "hole_barrier_eV": 2.89, "work_of_separation_J_per_m2": 0.72, "shortest_distance_across_A": 2.0, "interface_dipole_eV": 1.02}, "standard_errors": {}, "definitions": {"electron_barrier_eV": "The substrate's conduction edge less the Fermi level.", "hole_barrier_eV": "The Fermi level less the substrate's valence edge.", "work_of_separation_J_per_m2": "The energy to part the interface into two relaxed slabs, with the film still strained.", "shortest_distance_across_A": "The shortest distance between an atom of the substrate and one of the film.", "interface_dipole_eV": "How far joining raises the film's levels against the substrate's, from where a common vacuum level puts them."}, "search": ["the learned potential PET-MAD, with D3's dispersion, relaxed 32 placings, and has a work of separation of 0.78 J/m² for this one", "Sr₂TiO₄ ends, before relaxing and in one cell of its face, in O, Sr₂TiO₂ at 1.4 Å, O₂ at 2.7 Å (the cut goes through a plane of O₂, and leaves it partly filled, with O)", "Cu₃Sn ends, before relaxing and in one cell of its face, in CuSn, Cu₂ at 0.9 Å, Cu₂ at 2.4 Å"], "other_endings": [], "bonding": "shortest distance across 2.00 Å (Cu–O, the film's atom first); contacts within 1.17 times their covalent radii and 0.7 Å of both atoms' shortest: Cu–O 1.4 per nm² at 2.00 Å, Sn–O 1.4 per nm² at 2.11 Å, Sn–Ti 1.4 per nm² at 3.33 Å, Sn–Sr 4.3 per nm² at 3.45–3.58 Å", "structure": {"cell_A": [[5.489, 0.0, 0.0], [0.0, 12.579, 0.0], [0.0, 0.0, 48.0]], "symbols": "O Sr Sr Ti O O O O Sr Sr Ti O O O O Sr Sr Ti O O O O Sr Sr Ti O O O O Sr Sr Ti O O O O Sr Sr Ti O O O O Sr Sr Ti O O O O Sr Sr Ti O O O O Sr Sr Ti O O O O Sr Sr Ti O O O O Sr Sr Ti O O O O Sr Sr Ti O O O O Sr Sr Ti O O O O Sr Sr Ti O O O Sn Cu Cu Cu Cu Cu Cu Sn Sn Cu Cu Cu Cu Cu Cu Sn Sn Cu Cu Cu Cu Cu Cu Sn Sn Cu Cu Cu Cu Cu Cu Sn Sn Cu Cu Cu Cu Cu Cu Sn Sn Cu Cu Cu Cu Cu Cu Sn Sn Cu Cu Cu Cu Cu Cu Sn Sn Cu Cu Cu Cu Cu Cu Sn Sn Cu Cu Cu Cu Cu Cu Sn", "substrate_atoms": 98, "positions_from_the_learned_potential_A": [[3.79, 12.58, 7.27], [5.42, 4.39, 8.4], [2.68, 1.9, 8.4], [5.22, 12.58, 8.32], [0.15, 1.89, 8.33], [2.9, 4.4, 8.33], [1.55, 12.58, 9.62], [4.26, 12.58, 9.87], [2.75, 4.47, 11.12], [0.01, 1.82, 11.12], [2.71, 0.0, 11.07], [2.78, 2.0, 11.08], [0.03, 4.29, 11.08], [4.1, 12.58, 12.52], [1.36, 0.0, 12.43], [5.49, 4.46, 13.84], [2.74, 1.83, 13.84], [0.0, 0.0, 13.84], [5.49, 1.99, 13.84], [2.74, 4.3, 13.84], [1.37, 0.0, 15.21], [4.12, 0.0, 15.21], [2.74, 4.46, 16.59], [-0.0, 1.83, 16.59], [2.74, 0.0, 16.59], [2.74, 1.99, 16.59], [0.0, 4.3, 16.59], [4.12, 0.0, 17.96], [1.37, 0.0, 17.96], [-0.0, 4.46, 19.33], [2.74, 1.83, 19.33], [0.0, 0.0, 19.33], [5.49, 1.99, 19.33], [2.74, 4.3, 19.33], [1.34, 12.57, 20.76], [4.09, 12.58, 20.66], [2.75, 4.47, 22.03], [5.49, 1.85, 22.01], [2.71, 12.56, 22.07], [2.77, 1.98, 22.07], [0.02, 4.3, 22.08], [4.28, 12.57, 23.29], [1.59, 12.56, 23.6], [5.49, 4.37, 24.8], [2.7, 1.96, 24.71], [5.36, 0.02, 24.72], [0.19, 1.92, 24.68], [2.9, 4.36, 24.62], [3.92, 0.15, 25.93], [1.04, 6.29, 7.27], [2.68, 10.68, 8.4], [5.42, 8.19, 8.4], [2.47, 6.29, 8.32], [2.9, 8.18, 8.33], [0.15, 10.69, 8.33], [4.29, 6.29, 9.62], [1.52, 6.29, 9.87], [0.01, 10.76, 11.12], [2.75, 8.11, 11.12], [5.45, 6.29, 11.07], [0.03, 8.29, 11.08], [2.77, 10.58, 11.08], [1.36, 6.29, 12.52], [4.1, 6.29, 12.43], [2.74, 10.75, 13.84], [5.49, 8.12, 13.84], [2.74, 6.29, 13.84], [2.74, 8.28, 13.84], [0.0, 10.59, 13.84], [4.12, 6.29, 15.21], [1.37, 6.29, 15.21], [-0.0, 10.75, 16.59], [2.74, 8.12, 16.59], [5.49, 6.29, 16.59], [5.49, 8.28, 16.59], [2.74, 10.59, 16.59], [1.37, 6.29, 17.96], [4.12, 6.29, 17.96], [2.74, 10.75, 19.33], [5.49, 8.12, 19.33], [2.74, 6.29, 19.33], [2.74, 8.28, 19.33], [0.0, 10.59, 19.33], [4.1, 6.3, 20.76], [1.36, 6.29, 20.67], [0.01, 10.72, 22.04], [2.76, 8.12, 22.06], [5.46, 6.31, 22.11], [0.04, 8.28, 22.07], [2.78, 10.59, 22.08], [1.52, 6.3, 23.33], [4.35, 6.32, 23.63], [2.73, 10.68, 24.86], [0.01, 8.16, 24.94], [2.61, 6.27, 24.78], [2.86, 8.2, 24.74], [0.14, 10.69, 24.77], [1.25, 6.19, 26.02], [1.33, 11.68, 40.73], [4.08, 11.68, 40.31], [5.42, 9.58, 39.78], [2.73, 9.58, 39.78], [0.02, 11.68, 38.26], [2.65, 11.68, 38.26], [1.33, 9.58, 37.64], [4.08, 9.58, 37.37], [1.33, 11.68, 35.88], [4.08, 11.68, 35.67], [5.43, 9.58, 34.98], [2.73, 9.58, 34.98], [5.47, 11.68, 33.48], [2.68, 11.68, 33.48], [1.33, 9.57, 32.8], [4.08, 9.57, 32.66], [1.35, 11.69, 31.14], [4.08, 11.69, 30.93], [5.4, 9.59, 30.31], [2.77, 9.58, 30.31], [0.02, 11.69, 28.81], [2.66, 11.68, 28.79], [1.34, 9.61, 28.25], [4.09, 9.62, 27.89], [1.33, 3.29, 40.73], [4.08, 3.29, 40.31], [5.42, 1.19, 39.78], [2.73, 1.19, 39.78], [0.02, 3.29, 38.26], [2.65, 3.29, 38.26], [1.33, 1.19, 37.64], [4.08, 1.19, 37.37], [1.33, 3.29, 35.88], [4.08, 3.29, 35.67], [5.43, 1.2, 34.98], [2.73, 1.19, 34.98], [5.47, 3.29, 33.48], [2.68, 3.29, 33.48], [1.33, 1.22, 32.82], [4.07, 1.22, 32.63], [1.33, 3.3, 31.06], [4.08, 3.32, 30.79], [5.4, 1.21, 30.29], [2.77, 1.2, 30.27], [0.02, 3.31, 28.59], [2.65, 3.28, 28.6], [1.33, 1.18, 28.22], [4.1, 1.14, 27.81], [1.33, 7.49, 40.73], [4.08, 7.48, 40.31], [5.42, 5.39, 39.78], [2.73, 5.39, 39.78], [0.02, 7.48, 38.26], [2.65, 7.48, 38.26], [1.33, 5.39, 37.64], [4.08, 5.39, 37.37], [1.33, 7.49, 35.88], [4.08, 7.48, 35.67], [5.43, 5.39, 34.98], [2.73, 5.39, 34.98], [5.47, 7.48, 33.48], [2.68, 7.49, 33.48], [1.33, 5.37, 32.8], [4.08, 5.37, 32.57], [1.33, 7.46, 31.11], [4.08, 7.45, 30.89], [5.44, 5.39, 30.1], [2.7, 5.37, 30.09], [5.47, 7.54, 28.75], [2.68, 7.53, 28.77], [1.32, 5.5, 27.88], [4.06, 5.44, 27.78]], "relaxed_positions_A": [[3.79, 12.58, 7.27], [5.42, 4.39, 8.4], [2.68, 1.9, 8.4], [5.22, 12.58, 8.32], [0.15, 1.89, 8.33], [2.9, 4.4, 8.33], [1.55, 12.58, 9.62], [4.26, 12.58, 9.87], [2.75, 4.47, 11.12], [0.01, 1.82, 11.12], [2.71, 0.0, 11.07], [2.78, 2.0, 11.08], [0.03, 4.29, 11.08], [4.1, 12.58, 12.52], [1.36, 0.0, 12.43], [5.49, 4.46, 13.84], [2.74, 1.83, 13.84], [0.0, 0.0, 13.84], [5.49, 1.99, 13.84], [2.74, 4.3, 13.84], [1.37, 0.0, 15.21], [4.12, 0.0, 15.21], [2.74, 4.46, 16.59], [0.0, 1.83, 16.59], [2.74, 0.0, 16.59], [2.74, 1.99, 16.59], [0.0, 4.3, 16.59], [4.12, 0.0, 17.96], [1.37, 0.0, 17.96], [0.0, 4.46, 19.33], [2.74, 1.83, 19.33], [0.0, 0.0, 19.33], [5.49, 1.99, 19.33], [2.74, 4.3, 19.33], [1.35, 12.57, 20.75], [4.1, 12.58, 20.66], [2.76, 4.47, 22.02], [5.5, 1.86, 22.01], [2.72, 12.56, 22.07], [2.76, 1.98, 22.05], [0.02, 4.3, 22.06], [4.28, 12.58, 23.29], [1.59, 12.56, 23.6], [5.51, 4.37, 24.76], [2.72, 1.96, 24.7], [5.37, 0.02, 24.71], [0.19, 1.92, 24.66], [2.87, 4.35, 24.57], [3.94, 0.18, 25.94], [1.04, 6.29, 7.27], [2.68, 10.68, 8.4], [5.42, 8.19, 8.4], [2.47, 6.29, 8.32], [2.9, 8.18, 8.33], [0.15, 10.69, 8.33], [4.29, 6.29, 9.62], [1.52, 6.29, 9.87], [0.01, 10.76, 11.12], [2.75, 8.11, 11.12], [5.45, 6.29, 11.07], [0.03, 8.29, 11.08], [2.77, 10.58, 11.08], [1.36, 6.29, 12.52], [4.1, 6.29, 12.43], [2.74, 10.75, 13.84], [5.49, 8.12, 13.84], [2.74, 6.29, 13.84], [2.74, 8.28, 13.84], [0.0, 10.59, 13.84], [4.12, 6.29, 15.21], [1.37, 6.29, 15.21], [0.0, 10.75, 16.59], [2.74, 8.12, 16.59], [5.49, 6.29, 16.59], [5.49, 8.28, 16.59], [2.74, 10.59, 16.59], [1.37, 6.29, 17.96], [4.12, 6.29, 17.96], [2.74, 10.75, 19.33], [5.49, 8.12, 19.33], [2.74, 6.29, 19.33], [2.74, 8.28, 19.33], [0.0, 10.59, 19.33], [4.1, 6.3, 20.75], [1.36, 6.29, 20.66], [0.02, 10.72, 22.04], [2.77, 8.12, 22.07], [5.48, 6.31, 22.1], [0.03, 8.29, 22.06], [2.78, 10.59, 22.07], [1.52, 6.3, 23.31], [4.35, 6.32, 23.61], [2.74, 10.67, 24.84], [0.02, 8.16, 24.91], [2.62, 6.26, 24.78], [2.84, 8.21, 24.7], [0.13, 10.69, 24.74], [1.25, 6.18, 25.99], [1.32, 11.67, 40.82], [4.07, 11.66, 40.4], [5.41, 9.57, 39.86], [2.72, 9.57, 39.86], [0.01, 11.66, 38.35], [2.64, 11.66, 38.35], [1.32, 9.57, 37.72], [4.07, 9.57, 37.46], [1.32, 11.66, 35.96], [4.07, 11.66, 35.75], [5.42, 9.57, 35.06], [2.72, 9.57, 35.06], [5.46, 11.66, 33.57], [2.67, 11.66, 33.57], [1.32, 9.55, 32.9], [4.07, 9.55, 32.68], [1.33, 11.67, 31.18], [4.07, 11.68, 30.94], [5.38, 9.57, 30.29], [2.76, 9.56, 30.29], [0.02, 11.68, 28.82], [2.64, 11.67, 28.81], [1.33, 9.61, 28.24], [4.08, 9.62, 27.86], [1.32, 3.28, 40.82], [4.07, 3.28, 40.4], [5.41, 1.18, 39.86], [2.72, 1.18, 39.86], [0.01, 3.28, 38.35], [2.64, 3.28, 38.35], [1.32, 1.18, 37.72], [4.07, 1.18, 37.46], [1.32, 3.28, 35.96], [4.07, 3.28, 35.75], [5.42, 1.18, 35.06], [2.72, 1.18, 35.06], [5.46, 3.28, 33.57], [2.67, 3.28, 33.57], [1.32, 1.21, 32.91], [4.07, 1.21, 32.66], [1.32, 3.32, 31.08], [4.07, 3.32, 30.79], [5.41, 1.21, 30.29], [2.74, 1.2, 30.27], [-0.02, 3.31, 28.58], [2.66, 3.28, 28.58], [1.33, 1.18, 28.21], [4.09, 1.1, 27.84], [1.32, 7.47, 40.82], [4.07, 7.47, 40.4], [5.41, 5.37, 39.86], [2.72, 5.37, 39.86], [0.01, 7.47, 38.35], [2.64, 7.47, 38.35], [1.32, 5.37, 37.72], [4.07, 5.37, 37.46], [1.32, 7.47, 35.96], [4.07, 7.47, 35.75], [5.42, 5.38, 35.06], [2.72, 5.37, 35.06], [5.46, 7.47, 33.57], [2.67, 7.47, 33.57], [1.32, 5.37, 32.93], [4.07, 5.37, 32.59], [1.32, 7.43, 31.14], [4.07, 7.43, 30.89], [5.41, 5.37, 30.04], [2.71, 5.36, 30.03], [5.46, 7.53, 28.76], [2.66, 7.53, 28.77], [1.3, 5.5, 27.86], [4.04, 5.46, 27.68]], "largest_force_eV_per_A": 0.024}, "notes_on_the_results": {"warnings": ["Sr₂TiO₄'s bare levels, and so the dipole, are those of its partly filled plane, and may be far from a real surface's. So may the line-up, where the crystals hardly bond."]}, "run_times": ["structure search with the learned potential PET-MAD and D3 (170 atoms): 250 s on 16 vCPUs (AMD EPYC).", "r²SCAN+rVV10 potentials and edges of a bulk crystal in our DFT code (7 atoms): 4 s on 16 vCPUs (AMD EPYC).", "HSE06 band edges of a bulk crystal in our DFT code (7 atoms): 5 s on 16 vCPUs (AMD EPYC).", "r²SCAN+rVV10 relaxation of a slab in our DFT code, 3 runs (72 to 170 atoms): 148 to 1,446 s each on 16 vCPUs (Intel Xeon).", "r²SCAN+rVV10 single point of a slab in our DFT code (170 atoms): 602 s on 60 vCPUs (Intel Xeon).", "r²SCAN+rVV10 single point of a slab in our DFT code, 2 runs (72 to 98 atoms): 160 to 208 s each on 16 vCPUs (Intel Xeon)."]}